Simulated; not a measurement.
{"reaction": "Ru(Me-amd)2(CO) + H2O → RuH(Me-amd)2(OH)(CO)", "what": "Oxidative addition in the gas: the metal inserts into the O–H bond of H2O.", "abbreviations": {"Me-amd": "N,N'-dimethylacetamidinate, C4H9N2"}, "about": "One reaction of two uncharged molecules in the gas. The first is a precursor for atomic layer or chemical vapour deposition, a fragment of one or the product of its earlier exchanges, and the other a co-reactant, etchant, by-product or radical that it may meet. Such reactions run where doses overlap, and are only analogues of those on a surface. The reaction was listed by rule, so the same pair may react faster in another way, and its molecules may never have been made. Each is taken as a monomer, though some, such as BH3 and many of Al's, dimerise. Formulas show which atoms are joined, and no multiple bonds.", "method": {"program": "PySCF 2.15.1, in Gaussian basis sets with density fitting. Elements beyond Kr have scalar-relativistic core potentials, and lighter ones no relativity.", "search": "The learned potential OrbMol-v2 searched each molecule's shapes, conformers and spins. It sought the path from random guesses with the bonds half made, and by drawing the free molecules together, and followed each saddle down on both sides. Isomers of one complex are taken to interconvert freely.", "structures": "The lowest few forms of each molecule and the lowest path's saddles were relaxed in ωB97X-D3(BJ), in def2-TZVP with def2-SVP on C and H. So were that path's intermediates, and the reactants' complex and the deepest one where the potential binds them by over 34 kJ/mol, in one whole spin. That functional also gave the harmonic vibrations (by finite differences), the dipoles, the Mayer bond orders and the Hirshfeld charges, whose free atoms are spherical, spin-restricted Hartree–Fock ones.", "energies": "Single points on those structures in def2-TZVPD, with no counterpoise correction. ωB97M-V is the main method, and each molecule has the spin that is lowest in it. Open shells are unrestricted, and so is a singlet saddle, pair's complex or molecule with a partly filled d shell, where ωB97X-D3(BJ) finds that lower. Those states were tested for stability only in that functional, from which the others start. The d⁰ molecules of Cr, Ru and Os were tested too, unless a doubt says otherwise, but are taken as open shells only where all four functionals prefer that by 8 kJ/mol or more, since exact exchange favours it. Other singlet molecules are restricted and untested. r²SCAN has no exact exchange, and usually puts barriers too low. Spin–orbit coupling is left out, but for the levels of free O, OH and halogen atoms, which are from separate first-order PBE0 runs in our DFT code.", "thermal_terms": "Ideal gases at 1 bar, of rigid rotors with unscaled harmonic vibrations, each in one conformer. The entropy of modes under about 100 cm⁻¹ is damped by Grimme's formula. All the methods share these terms.", "rates": "Transition-state theory from the free reactants over each saddle, with Eckart's tunnelling. That is in series with their meeting, as hard spheres 5 Å across, and with the products' parting, by detailed balance with such a meeting (or for a single product, with its falling apart at kT/h). They're forward rates, in the limit of high pressure, with any complex in a steady state. An error of 10 kJ/mol changes one eightfold at 300 °C. The shared entropies' error can be tenfold too, and isn't in the spread."}, "known_errors": ["Against measurements on small molecules, ωB97M-V missed three of our five marks. Its reaction enthalpies are off by 7 kJ/mol on average (8%) in 27 cases with no transition metal, which passed, and by 20 (24%) in 14 with one, which missed. Its 16 rates of abstraction are off threefold on average, which passed. Its 12 other rates are off twentyfold, and their changes between like cases by 106%, which missed. The worst are its only two of transition metals: Ti(NMe2)4 with NH3 is ten million times too slow, for no known reason, and Fe(CO)4 with H2, which changes spin, 20,000 times too fast. Its 20 activation energies are off by 7 kJ/mol (42%), which missed. In that order CCSD(T), which lacks that Ti case, is off by 6%, 16%, elevenfold, eightfold and 21%. Four more cases have no calculated rate. Nearly all the rates are of silanes and germanes, and none is of Mo, W, Ru, Rh or Ir, nor of an exchange between centres, a silylation, an addition to an oxo or a transfer of O.", "In 47 random cases with a rate, most of them small, a separate search from other random starts gave one over ten times higher in 1 (2%), by 300,000 times, and over ten times lower in 2.", "DFT refines only the potential's lowest saddle for a stage, unless that fails. "], "molecules": {"Ru(Me-amd)2(CO)": {"spin": "singlet", "charges_e": ["Ru +0.47"], "dipole_D": 2.3, "symmetry_number": 2}, "H2O": {"spin": "singlet", "reacting_bonds": ["O–H 0.96 Å, order 1.00"], "dipole_D": 2.05, "symmetry_number": 2}, "RuH(Me-amd)2(OH)(CO)": {"spin": "singlet", "reacting_bonds": ["Ru–O 1.99 Å, order 0.84", "Ru–H 1.56 Å, order 0.76"], "charges_e": ["Ru +0.52"], "dipole_D": 2.19, "symmetry_number": 1}}, "the_parted_bond_in_the_product": "O–H 3.33 Å, order 0.00", "reaction_enthalpy_at_298_K_kJ_mol": {"ωB97M-V": 37.3, "PW6B95-D3(BJ)": 41.8, "PBE0-D3(BJ)": 36.5, "r²SCAN-D4": 4.0, "range": "37.8 kJ/mol, 126% of their mean size", "signs": "agree"}, "of_which_zero_point_kJ_mol": 8.4, "reaction_entropy_at_298_K_J_mol_K": -170.8, "ωB97M-V_reaction_free_energy_at_1_bar_kJ_mol": {"100 °C": 100.1, "200 °C": 115.7, "300 °C": 130.8, "400 °C": 145.4}, "paths": [{"whole_spin": "singlet", "tries": 276, "path": "The lowest found. A lower one may exist.", "stages": [{"saddle_between": "the reactants' complex and the product, by descents on the potential, whose saddle is like this one", "imaginary_mode_cm-1": "512i", "enthalpy_over_the_free_reactants_at_298_K_kJ_mol": {"ωB97M-V": 81.6, "PW6B95-D3(BJ)": 88.2, "PBE0-D3(BJ)": 81.8, "r²SCAN-D4": 47.3, "range": "40.9 kJ/mol, 55% of their mean size", "signs": "agree"}, "of_which_zero_point_kJ_mol": 3.2, "entropy_at_298_K_J_mol_K": -166.9, "parting": ["O–H 1.67 Å, order 0.16"], "forming": ["Ru–O 2.11 Å, order 0.70", "Ru–H 1.54 Å, order 0.76"], "charge_on_the_first_reactants_atoms_e": 0.24, "structure_Å": "Ru 0.00 0.00 0.00; C 2.06 2.20 1.11; H 2.36 2.69 2.05; H 2.97 1.81 0.62; H 1.64 2.99 0.46; N 1.06 1.18 1.31; C 1.20 0.19 2.19; C 2.30 0.10 3.21; H 2.63 1.10 3.52; H 3.15 -0.42 2.75; H 1.98 -0.46 4.10; N 0.28 -0.74 1.98; C 0.39 -2.08 2.50; H 1.12 -2.68 1.92; H -0.59 -2.58 2.43; H 0.68 -2.10 3.56; C -2.31 1.57 1.56; H -1.98 2.58 1.25; H -1.85 1.36 2.55; H -3.40 1.60 1.68; N -1.89 0.61 0.58; C -2.44 -0.57 0.35; C -3.77 -1.04 0.88; H -3.62 -1.56 1.85; H -4.24 -1.75 0.19; H -4.45 -0.20 1.04; N -1.60 -1.28 -0.38; C -1.70 -2.68 -0.69; H -1.31 -2.88 -1.70; H -2.75 -3.04 -0.66; H -1.12 -3.30 0.02; C -0.08 1.09 -1.49; O -0.13 1.81 -2.39; O 1.90 -0.89 -0.24; H 2.40 -0.44 -0.92; H 0.47 -0.97 -1.10"}], "lowest_complexes_found": [{"what": "the reactants' complex", "enthalpy_over_the_free_reactants_at_298_K_kJ_mol": {"ωB97M-V": -81.2, "PW6B95-D3(BJ)": -73.4, "PBE0-D3(BJ)": -73.6, "r²SCAN-D4": -79.1, "range": "7.8 kJ/mol, 10% of their mean size", "signs": "agree"}, "entropy_at_298_K_J_mol_K": -168.8, "parting": ["O–H 0.98 Å, order 0.94"], "forming": ["Ru–O 2.24 Å, order 0.34", "Ru–H 2.45 Å, order 0.04"], "charge_on_the_first_reactants_atoms_e": -0.09}]}], "rates": {"°C": [100, 200, 300, 400], "log10_rate_constant_cm3_per_molecule_and_s": {"ωB97M-V": [-26.4, -23.7, -21.9, -20.5], "PW6B95-D3(BJ)": [-27.3, -24.4, -22.5, -21.0], "PBE0-D3(BJ)": [-26.4, -23.7, -21.9, -20.5], "r²SCAN-D4": [-21.6, -19.9, -18.7, -17.9], "range": [5.7, 4.5, 3.8, 3.1]}, "ωB97M-V_log10_chance_per_collision": [-17.1, -14.4, -12.7, -11.4], "ωB97M-V_limited_at_300_°C_by": "a saddle", "ωB97M-V_tunnelling_factor_at_the_highest_saddle": [1.2, 1.1, 1.1, 1.1]}, "doubts": ["A single product has to lose its energy in collisions, so at a reactor's low pressure the rate can be far lower, or the product may fall apart in another way.", "Some of these results are doubtful; see the notes after them."], "notes_on_the_results": {"doubts": ["On the potential the singlet saddle's descent towards the products stops in a strained form, about 20 kJ/mol over them. The way between the two wasn't sought, so the barrier may be higher.", "The product's values are for its lowest isomer, whose new ligands are 139° apart. The path may end in a higher isomer that has them side by side, and no way between the two was sought."]}, "run_times": ["search over shapes, conformers and spins, with the learned potential OrbMol-v2, 2 runs (33 to 36 atoms): 243 to 466 s each on 16 vCPUs (AMD EPYC).", "ωB97X-D3(BJ) relaxations and vibrations, and single points in four functionals, in PySCF (33 atoms): 13,255 s on 16 vCPUs (AMD EPYC).", "search over shapes, conformers and spins, with the learned potential OrbMol-v2 (3 atoms): 13 s on 4 vCPUs (Intel Xeon).", "ωB97X-D3(BJ) relaxations and vibrations, and single points in four functionals, in PySCF (3 atoms): 18 s on 4 vCPUs (AMD EPYC).", "ωB97X-D3(BJ) relaxations and vibrations, and single points in four functionals, in PySCF (36 atoms): 9,828 s on 32 vCPUs (AMD EPYC).", "search for a reaction's path, with the learned potential OrbMol-v2, 3 runs (36 atoms): 1,115 to 1,879 s each on 16 vCPUs (AMD EPYC, Intel Xeon).", "ωB97X-D3(BJ) saddle search and vibrations, and single points in four functionals, in PySCF (36 atoms): 5,354 s on 32 vCPUs (AMD EPYC).", "ωB97X-D3(BJ) relaxation of a complex, its vibrations, and single points in four functionals, in PySCF (36 atoms): 6,385 s on 32 vCPUs (Intel Xeon)."]}